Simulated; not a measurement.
{"step": "WO2Cl2* + BH2* → WO2Cl* + BH2Cl*", "face": "W(110)", "method": "r²SCAN+rVV10 single points in two plane-wave PAW programs, our DFT code and VASP 6.6.1 (at 600 eV, mostly on its GW or hard potentials, with real-space projectors and from a rough start in RPBE), on a saddle and the minima on its two sides, as rev-vdW-DF2 made them from a learned potential's path. They share the slab of 64 atoms, the k-mesh and the smearing. Both values are without spin, so that they can be compared. rev-vdW-DF2 found no moment at the saddle, though r²SCAN may have a lower, magnetic state. The minima needn't be the lowest states of the reactants and products, and a star marks what is adsorbed. This tests the programs, and says nothing of the functional's own error.", "bonded": {"before": "W to 4 W; Cl to 1 W; Cl to 3 W; O to 1 W (×2); B to 4 W; H to 1 W (×2)", "top": "W to 4 W; Cl to 1 W (×2); O to 1 W (×2); B to 3 W; H to 1 W (×2)", "after": "W to 4 W; Cl to 1 W (×2); O to 1 W (×2); B to 3 W; H to 1 W (×2)"}, "top_above_the_minimum_before_it_eV": {"our DFT code": 1.13, "VASP": 1.129, "difference": "0.001 eV, 0.1% of their mean size"}, "top_above_the_minimum_after_it_eV": {"our DFT code": 0.055, "VASP": 0.051, "difference": "0.004 eV, of values near zero"}, "run_times": ["r²SCAN+rVV10 single point on a slab in our DFT code, with a search for lower electronic states, 3 runs (72 atoms): 221 to 403 s each on 16 vCPUs (AMD EPYC, Intel Xeon)."]}